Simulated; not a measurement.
{"series": "Ru clusters on bare bixbyite In₂O₃(111)", "what_changes": "the number of atoms", "about": "These values are gathered from the members' own records, and the series may have further members that aren't given here. A pair of members is compared in the methods that have both. The methods disagree on it if two put it in opposite orders, each by more than any stated margin, and it's otherwise too close to tell if one is within that margin. Signs are counted likewise. A percentage is null where the mean size is within the margin. Agreement between methods doesn't show that they're right.", "quantities": [{"quantity": "energy per atom over the bulk metal, in eV", "methods_and_checks": ["Slab DFT in our DFT code, on the lowest flat and heaped clusters that a search with learned potentials and DFT found. Each semilocal method relaxed those, and any hybrid's or VASP's values are single points. A positive binding is a gain. One that breaks or much stretches a bond of the slab counts as reacted, and is used only where no other was found, or where most clusters react. A cluster is heaped if an atom sits on top of others, or stands over 1.2 Å above one and clearly further from the slab, so an upright one counts. Any other is called flat, and can be tilted, puckered or even three-dimensional. Either may be a saddle. This method missed our own marks against measurements. In r²SCAN+rVV10, dimers' binding on metals had a median error of 47% (0.09 eV; always guessing the measured median gives 34%), too strong in 6 of 14, with the right sign in 10 of 11 changes over 0.1 eV. Lone atoms' binding, nearly all on metals, had a median error of 26% (0.53 eV; always guessing the measured median gives 15%), too strong in 21 of 26, with the right sign in 48 of 62 changes over 0.1 eV. Whether the flat cluster of six is the lower gave the observed wetting in 50 of 59 pairs, and wrongly said 'wets' in 9 and 'does not wet' in 0, while guessing that metals alone are wetted gets 50. No nitride, silica or passivated face was among these. The search can miss a form's lowest cluster, and the slab, its mesh or a sheet's cell can be too small. A search of twice the effort from another seed, on 25 random pairs whose surface mostly stays intact, ended over 0.1 eV lower for 8 of 129 structures and as much higher for 1 (by at most 1.2 eV, or 11% of that one's binding against free atoms). It found 6 forms that the first hadn't, and missed 3. With a denser mesh (and a metal one layer thicker) or a wider sheet, the binding per atom of 12 clusters of four against free atoms moved by at most 0.09 eV (2%). Heaped less flat moved by at most 0.11 eV (10% of its mean size), but for one case whose new search missed the lowest heap, by 2.0 eV."], "members": [{"member": "2 atoms", "note": "The surface reacts, and a lower structure may well have been missed.", "r²SCAN+rVV10": 2.65, "PBEsol": 2.31, "rev-vdW-DF2": 2.29}, {"member": "3 atoms", "note": "The surface reacts, and a lower structure may well have been missed.", "r²SCAN+rVV10": 2.1, "PBEsol": 1.89, "rev-vdW-DF2": 1.9}], "agreement": {"margin": 0.04, "all methods": {"on_each_member's_sign": {"agree": 2, "disagree": 0}, "on_each_pair's_order": {"agree": 1, "disagree": 0}}, "PBEsol against r²SCAN+rVV10": {"on_each_member's_sign": {"agree": 2, "disagree": 0}, "on_each_pair's_order": {"agree": 1, "disagree": 0}, "mean_difference": -0.275, "mean_absolute_difference_as_percent_of_the_mean_size": 11.6, "mean_absolute_difference_in_changes_between_members_as_percent_of_their_mean_size": 23.6}, "rev-vdW-DF2 against r²SCAN+rVV10": {"on_each_member's_sign": {"agree": 2, "disagree": 0}, "on_each_pair's_order": {"agree": 1, "disagree": 0}, "mean_difference": -0.28, "mean_absolute_difference_as_percent_of_the_mean_size": 11.8, "mean_absolute_difference_in_changes_between_members_as_percent_of_their_mean_size": 29.1}}}]}